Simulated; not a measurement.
{"material": "C2/c Y₂SiO₅(11-1) on Pnma Sr₂Si(010)", "family": "junctions of semiconductors and insulators", "design": {"substrate": "Sr2Si", "film": "Y2SiO5", "fit": 1}, "method": "One abrupt interface between two stoichiometric slabs in vacuum, at 0 K, with the film strained to the substrate. Indices are on the axes of each space group's standard setting. Each crystal was relaxed beforehand in r²SCAN+rVV10 in VASP. The learned potential PET-MAD ranked its faces and endings, and with D3 chose the arrangement, and but for magnetic metals and some other magnets set the film's thinning and inner displacements and each slab's far face, which DFT holds as they are. r²SCAN+rVV10 in our DFT code (PAW, 480 eV, dipole correction) relaxed up to 6 Å on each side of the interface, and the same atoms of each slab alone, for up to three pairs of endings. The values are those of the pair with the highest work of separation less the cost of its two cuts, which is the potential's less what the bare slabs gain in DFT. Band edges are those of the unstrained bulk crystals in HSE06, plus any spin–orbit shift from r²SCAN in VASP, lined up by the atoms' potentials in each slab's middle, and followed to the interface along any field there.", "check_against_measurements": {"summary": "The valence offsets were compared with published measurements on 103 pairs, whatever face was measured, and the conduction offsets on 40, many of them derived from measured gaps. They were 0.91 and 0.93 eV off (root mean square). Half of the valence offsets were within 0.38 eV, but 19 missed by over 1 eV, and the worst by 3.9 eV. Sorted afterwards, those with a face that is said to be made neutral by a partly filled plane, or with a warning of a field, did no better than predicting no change, and those with a gap of over 6 eV were about 1.2 eV off. The work and the dipole are unchecked. About a fifth of the library was added after this comparison: most of its magnets, ordered alloys and semimetals, every crystal of over 24 atoms, and those with Pr, Nd or a noble gas.", "properties": {"valence offset": {"bar": "missed, with a mean error in a change of 0.92 eV, against a bar of 0.35 and 1.76 for predicting no change", "least_change_taken_as_resolved": "0.95 eV"}, "conduction offset": {"bar": "missed, with a mean error in a change of 0.70 eV, against a bar of 0.35 and 1.42 for predicting no change", "least_change_taken_as_resolved": "0.95 eV"}}}, "known_limit": "Our DFT code often warns that a k-mesh, which is shifted off Γ, lacks the crystal's symmetry. For 107 bulk crystals with that warning, the HSE06 gaps were within 0.1 eV of VASP's. Its effect on the slabs is untested.", "warnings": ["Only those faces of Y₂SiO₅ that have small cells were tried, so it may have one of lower energy.", "Nothing tests how far the two crystals would react in time, or whether this interface could be grown. Other faces, endings or oxygen contents can give very different values."], "caution": "Some of these results are doubtful; see the notes after them.", "substrate": {"formula": "Sr2Si", "space_group": "Pnma", "lattice_lengths_A": [8.091, 5.12, 9.56], "face": "(010)", "cells_in_the_ending": 1, "outer_planes_before_relaxing": "Sr₄Si₂, Sr₄Si₂ at 2.6 Å", "on_the_relaxed_bare_face": "each element's outermost atom lies at a depth of 0.0 Å for Sr and 0.7 Å for Si", "hse06_gap_eV": 0.79, "r2scan_rvv10_gap_without_spin_orbit_coupling_eV": 0.59, "spin_orbit_coupling_included": true, "bare_ionisation_energy_eV": 3.14, "bare_electron_affinity_eV": 2.35}, "film": {"formula": "Y2SiO5", "space_group": "C2/c", "lattice_lengths_A": [14.412, 6.704, 10.377], "face": "(11-1)", "cells_in_the_ending": 1, "outer_planes_before_relaxing": "YO₂, YSiO₃ at 0.9 Å, Y₂O at 1.6 Å, O₂ at 2.1 Å (the cut goes through a plane of YO₃, and leaves it partly filled, with YO₂)", "on_the_relaxed_bare_face": "each element's outermost atom lies at a depth of 0.0 Å for O, 0.3 Å for Y and 1.0 Å for Si", "note": "The lattice lengths are the unstrained crystal's, and the bare levels the strained film's.", "hse06_gap_eV": 6.56, "r2scan_rvv10_gap_without_spin_orbit_coupling_eV": 5.42, "spin_orbit_coupling_included": true, "bare_ionisation_energy_eV": 6.93, "bare_electron_affinity_eV": 0.37}, "fit": "1 cell of Y₂SiO₅(11-1) on 1 of Sr₂Si(010), with [1-10] along [100], in 77.3 Å² and 182 atoms; the film is strained by +2.0% and +0.0% in the plane and −1.0% along its normal", "values": {"valence_offset_eV": -5.08, "conduction_offset_eV": 0.68, "work_of_separation_J_per_m2": 1.49, "shortest_distance_across_A": 2.47, "interface_dipole_eV": -1.3, "alignment": "straddling (type I), with the lower conduction edge in Sr₂Si and the higher valence edge in Sr₂Si"}, "standard_errors": {}, "definitions": {"valence_offset_eV": "The film's valence edge less the substrate's.", "conduction_offset_eV": "The film's conduction edge less the substrate's.", "work_of_separation_J_per_m2": "The energy to part the interface into two relaxed slabs, with the film still strained.", "shortest_distance_across_A": "The shortest distance between an atom of the substrate and one of the film.", "interface_dipole_eV": "How far joining raises the film's levels against the substrate's, from where a common vacuum level puts them."}, "search": ["the learned potential PET-MAD, with D3's dispersion, relaxed 32 placings, and has a work of separation of 1.58 J/m² for this one", "Sr₂Si ends, before relaxing and in one cell of its face, in Sr₄Si₂, Sr₄Si₂ at 2.6 Å", "Y₂SiO₅ ends, before relaxing and in one cell of its face, in YO₂, YSiO₃ at 0.9 Å, Y₂O at 1.6 Å, O₂ at 2.1 Å (the cut goes through a plane of YO₃, and leaves it partly filled, with YO₂)"], "other_endings": [], "bonding": "shortest distance across 2.47 Å (O–Sr, the film's atom first); contacts within 1.17 times their covalent radii and 0.7 Å of both atoms' shortest: O–Sr 7.8 per nm² at 2.47–2.61 Å, Y–Si 2.6 per nm² at 2.84 Å", "structure": {"cell_A": [[8.091, 0.0, 0.0], [0.0, 9.56, 0.0], [0.0, 0.0, 57.6]], "symbols": "Sr Sr Sr Sr Si Si Sr Sr Sr Sr Si Si Sr Sr Sr Sr Si Si Sr Sr Sr Sr Si Si Sr Sr Sr Sr Si Si Sr Sr Sr Sr Si Si Sr Sr Sr Sr Si Si Sr Sr Sr Sr Si Si Sr Sr Sr Sr Si Si O O Y O O Y O Si O Y Y O O O Si O O Si O O O Y Y O Si O Y O O Y O O O O Y O O Y O Si O Y Y O O O Si O O Si O O O Y Y O Si O Y O O Y O O O O Y O O Y O Si O Y Y O O O Si O O Si O O O Y Y O Si O Y O O Y O O O O Y O O Y O Si O Y Y O O O Si O O Si O O O Y Y O Si O Y O O Y O O", "substrate_atoms": 54, "positions_from_the_learned_potential_A": [[3.79, 6.46, 7.28], [7.84, 7.87, 7.29], [3.05, 1.13, 6.56], [7.1, 3.64, 6.57], [2.04, 3.92, 7.17], [6.08, 0.85, 7.17], [4.25, 3.1, 9.48], [0.2, 1.67, 9.48], [5.21, 8.85, 9.61], [1.17, 5.48, 9.61], [6.1, 5.74, 9.41], [2.06, 8.59, 9.42], [3.89, 6.46, 12.12], [7.94, 7.88, 12.12], [2.82, 0.74, 12.12], [6.86, 4.04, 12.12], [1.99, 3.8, 12.12], [6.04, 0.98, 12.12], [4.2, 3.1, 14.68], [0.15, 1.68, 14.68], [5.27, 8.82, 14.68], [1.23, 5.52, 14.68], [6.1, 5.76, 14.68], [2.05, 8.58, 14.68], [3.89, 6.46, 17.24], [7.94, 7.88, 17.24], [2.82, 0.74, 17.24], [6.86, 4.04, 17.24], [1.99, 3.8, 17.24], [6.04, 0.98, 17.24], [4.2, 3.1, 19.8], [0.15, 1.68, 19.8], [5.27, 8.82, 19.8], [1.23, 5.52, 19.8], [6.1, 5.76, 19.8], [2.05, 8.58, 19.8], [3.89, 6.46, 22.36], [7.94, 7.88, 22.36], [2.82, 0.74, 22.36], [6.86, 4.04, 22.36], [1.99, 3.8, 22.36], [6.04, 0.98, 22.36], [4.19, 2.97, 24.93], [0.11, 1.66, 24.87], [5.28, 8.69, 24.93], [1.22, 5.64, 25.05], [6.1, 5.66, 25.01], [2.04, 8.6, 24.83], [4.03, 5.81, 27.65], [7.23, 8.53, 28.45], [2.66, 0.42, 27.51], [7.14, 4.04, 27.56], [2.05, 3.53, 27.44], [5.84, 1.23, 27.03], [1.66, 5.87, 51.04], [4.36, 1.33, 50.9], [1.12, 7.93, 50.75], [5.13, 3.9, 49.95], [2.66, 3.47, 50.28], [3.8, 5.73, 50.2], [7.92, 0.11, 50.29], [4.05, 2.66, 50.05], [3.02, 8.0, 49.85], [0.9, 4.45, 49.45], [4.78, 9.34, 49.43], [5.69, 7.07, 49.47], [0.29, 7.12, 48.92], [7.97, 2.51, 48.92], [8.0, 0.88, 48.87], [4.12, 2.02, 48.51], [2.65, 5.58, 48.38], [6.87, 6.64, 48.42], [7.11, 5.04, 48.21], [6.56, 0.56, 48.06], [1.21, 0.38, 48.01], [2.04, 7.83, 47.54], [6.04, 3.04, 47.66], [3.88, 9.01, 47.35], [3.02, 4.97, 46.89], [6.63, 7.28, 46.95], [2.88, 1.46, 46.78], [4.6, 4.7, 46.74], [2.11, 3.63, 46.74], [5.74, 9.17, 46.12], [2.4, 6.16, 45.99], [4.89, 1.69, 45.86], [7.0, 3.52, 45.65], [1.44, 8.63, 45.48], [6.18, 5.64, 45.42], [1.69, 1.61, 44.81], [7.32, 0.52, 44.79], [0.94, 3.76, 44.78], [5.08, 7.49, 44.69], [0.81, 0.26, 44.57], [8.05, 5.75, 44.21], [5.92, 2.21, 43.99], [1.82, 6.95, 43.95], [2.67, 4.8, 43.67], [5.41, 4.67, 43.49], [4.93, 0.17, 43.32], [5.03, 8.11, 43.18], [1.14, 9.28, 43.05], [7.85, 3.13, 42.95], [3.95, 4.29, 42.81], [4.06, 2.67, 42.68], [3.57, 7.73, 42.51], [6.31, 7.61, 42.33], [7.17, 5.46, 42.05], [3.07, 0.64, 42.0], [0.93, 6.66, 41.79], [0.09, 2.59, 41.43], [3.9, 4.91, 41.31], [8.05, 8.64, 41.22], [1.66, 2.32, 41.2], [7.29, 1.24, 41.19], [2.8, 6.76, 40.58], [7.54, 3.77, 40.52], [1.98, 8.89, 40.35], [4.09, 1.13, 40.11], [6.62, 6.24, 39.95], [3.28, 3.26, 39.88], [6.87, 8.78, 39.28], [4.41, 7.69, 39.26], [6.12, 1.38, 39.24], [2.17, 5.1, 39.15], [5.99, 7.43, 39.03], [5.14, 3.36, 38.67], [3.01, 9.38, 38.46], [7.0, 4.56, 38.41], [7.86, 2.41, 38.13], [2.5, 2.29, 37.95], [2.02, 7.34, 37.78], [2.13, 5.72, 37.65], [6.32, 6.89, 37.51], [4.94, 0.74, 37.41], [1.04, 1.9, 37.28], [1.15, 0.28, 37.14], [0.67, 5.34, 36.97], [3.41, 5.22, 36.79], [4.26, 3.07, 36.51], [0.16, 7.81, 36.47], [6.12, 4.27, 36.25], [5.27, 0.2, 35.9], [1.0, 2.53, 35.77], [5.14, 6.25, 35.69], [6.85, 9.49, 35.67], [4.39, 8.41, 35.66], [7.98, 4.37, 35.04], [4.64, 1.38, 34.98], [7.17, 6.5, 34.82], [1.21, 8.29, 34.55], [3.7, 3.87, 34.39], [0.35, 0.85, 34.43], [4.01, 6.38, 33.61], [1.5, 5.34, 33.69], [3.22, 8.55, 33.72], [7.46, 2.68, 33.6], [3.06, 5.05, 33.48], [2.19, 0.99, 33.14], [0.09, 7.0, 32.87], [4.04, 2.17, 32.92], [4.91, 0.03, 32.53], [7.66, 9.41, 32.48], [7.1, 4.96, 32.33], [7.21, 3.34, 32.15], [3.35, 4.48, 31.95], [2.07, 8.07, 31.83], [6.22, 9.14, 31.69], [6.29, 7.52, 31.46], [5.72, 2.94, 31.63], [0.29, 2.84, 31.1], [1.35, 0.72, 31.14], [5.2, 5.58, 31.17], [3.09, 1.99, 30.63], [2.06, 7.36, 30.34], [6.35, 0.37, 30.28], [1.89, 4.1, 30.25], [3.49, 6.7, 29.92], [0.96, 6.17, 30.48], [5.06, 2.22, 29.59], [1.54, 8.65, 29.43], [5.46, 4.5, 29.31]], "relaxed_positions_A": [[3.79, 6.46, 7.28], [7.84, 7.87, 7.29], [3.05, 1.13, 6.56], [7.1, 3.64, 6.57], [2.04, 3.92, 7.17], [6.08, 0.85, 7.17], [4.25, 3.1, 9.48], [0.2, 1.67, 9.48], [5.21, 8.85, 9.61], [1.17, 5.48, 9.61], [6.1, 5.74, 9.41], [2.06, 8.59, 9.42], [3.89, 6.46, 12.12], [7.94, 7.88, 12.12], [2.82, 0.74, 12.12], [6.86, 4.04, 12.12], [1.99, 3.8, 12.12], [6.04, 0.98, 12.12], [4.2, 3.1, 14.68], [0.15, 1.68, 14.68], [5.27, 8.82, 14.68], [1.23, 5.52, 14.68], [6.1, 5.76, 14.68], [2.05, 8.58, 14.68], [3.89, 6.46, 17.24], [7.94, 7.88, 17.24], [2.82, 0.74, 17.24], [6.86, 4.04, 17.24], [1.99, 3.8, 17.24], [6.04, 0.98, 17.24], [4.2, 3.1, 19.8], [0.15, 1.68, 19.8], [5.27, 8.82, 19.8], [1.23, 5.52, 19.8], [6.1, 5.76, 19.8], [2.05, 8.58, 19.8], [3.89, 6.46, 22.36], [7.94, 7.88, 22.36], [2.82, 0.74, 22.36], [6.86, 4.04, 22.36], [1.99, 3.8, 22.36], [6.04, 0.98, 22.36], [4.19, 2.95, 24.9], [0.11, 1.62, 24.86], [5.3, 8.66, 24.93], [1.22, 5.61, 25.03], [6.09, 5.61, 25.01], [2.07, 8.58, 24.83], [4.03, 5.88, 27.62], [7.23, 8.54, 28.49], [2.68, 0.4, 27.49], [7.15, 4.04, 27.55], [2.1, 3.52, 27.5], [5.82, 1.23, 27.03], [1.67, 5.91, 51.04], [4.36, 1.37, 50.9], [1.12, 7.97, 50.74], [5.13, 3.94, 49.95], [2.66, 3.51, 50.28], [3.8, 5.77, 50.19], [7.92, 0.14, 50.29], [4.05, 2.7, 50.04], [3.03, 8.04, 49.85], [0.9, 4.49, 49.45], [4.78, 9.38, 49.42], [5.69, 7.11, 49.47], [0.29, 7.16, 48.92], [7.97, 2.55, 48.92], [8.0, 0.91, 48.87], [4.12, 2.06, 48.51], [2.66, 5.62, 48.38], [6.88, 6.68, 48.42], [7.11, 5.08, 48.2], [6.56, 0.6, 48.06], [1.21, 0.41, 48.01], [2.05, 7.87, 47.53], [6.04, 3.08, 47.66], [3.89, 9.05, 47.35], [3.03, 5.0, 46.89], [6.64, 7.32, 46.94], [2.89, 1.5, 46.78], [4.6, 4.73, 46.74], [2.11, 3.66, 46.74], [5.74, 9.21, 46.12], [2.4, 6.2, 45.98], [4.89, 1.73, 45.86], [7.0, 3.56, 45.64], [1.44, 8.67, 45.48], [6.18, 5.68, 45.42], [1.69, 1.65, 44.81], [7.32, 0.56, 44.79], [0.94, 3.8, 44.78], [5.08, 7.53, 44.69], [0.81, 0.3, 44.57], [8.05, 5.78, 44.21], [5.92, 2.24, 43.99], [1.82, 6.99, 43.95], [2.67, 4.83, 43.67], [5.41, 4.71, 43.49], [4.93, 0.21, 43.32], [5.03, 8.15, 43.18], [1.14, 9.32, 43.05], [7.85, 3.16, 42.95], [3.95, 4.33, 42.81], [4.06, 2.71, 42.68], [3.58, 7.77, 42.51], [6.31, 7.65, 42.33], [7.17, 5.5, 42.05], [3.07, 0.68, 42.0], [0.94, 6.7, 41.79], [0.09, 2.63, 41.43], [3.91, 4.95, 41.31], [8.05, 8.68, 41.22], [1.67, 2.36, 41.2], [7.29, 1.28, 41.19], [2.8, 6.8, 40.58], [7.54, 3.81, 40.51], [1.99, 8.93, 40.35], [4.09, 1.17, 40.11], [6.63, 6.28, 39.95], [3.28, 3.29, 39.88], [6.87, 8.82, 39.27], [4.41, 7.73, 39.25], [6.12, 1.41, 39.24], [2.17, 5.14, 39.15], [5.99, 7.47, 39.03], [5.14, 3.4, 38.67], [3.01, 9.41, 38.45], [7.01, 4.6, 38.41], [7.86, 2.45, 38.13], [2.5, 2.32, 37.95], [2.02, 7.38, 37.78], [2.13, 5.76, 37.65], [6.33, 6.93, 37.51], [4.94, 0.78, 37.41], [1.05, 1.94, 37.27], [1.15, 0.32, 37.14], [0.67, 5.38, 36.97], [3.41, 5.26, 36.79], [4.26, 3.11, 36.51], [0.16, 7.85, 36.47], [6.12, 4.31, 36.25], [5.27, 0.24, 35.89], [1.0, 2.56, 35.77], [5.14, 6.29, 35.69], [6.85, 9.53, 35.67], [4.39, 8.45, 35.65], [7.99, 4.41, 35.04], [4.64, 1.42, 34.98], [7.17, 6.54, 34.81], [1.21, 8.32, 34.58], [3.71, 3.9, 34.41], [0.36, 0.87, 34.4], [4.01, 6.42, 33.65], [1.51, 5.38, 33.73], [3.22, 8.59, 33.7], [7.43, 2.72, 33.63], [3.08, 5.08, 33.49], [2.19, 1.02, 33.16], [0.1, 7.02, 32.84], [4.04, 2.21, 32.88], [4.91, 0.06, 32.53], [7.66, 9.43, 32.49], [7.1, 4.99, 32.38], [7.2, 3.37, 32.17], [3.36, 4.51, 31.97], [2.08, 8.1, 31.85], [6.22, 9.19, 31.68], [6.29, 7.55, 31.46], [5.72, 2.98, 31.61], [0.3, 2.87, 31.16], [1.34, 0.76, 31.12], [5.21, 5.61, 31.14], [3.1, 2.02, 30.7], [2.06, 7.37, 30.37], [6.36, 0.42, 30.29], [1.89, 4.13, 30.26], [3.47, 6.68, 29.95], [0.94, 6.2, 30.57], [5.02, 2.29, 29.55], [1.55, 8.67, 29.45], [5.47, 4.54, 29.3]], "largest_force_eV_per_A": 0.073}, "notes_on_the_results": {"warnings": ["The slab of Y₂SiO₅ carries a field, by which its levels are put 0.14 eV lower at the interface than in its middle. The values are less sure for that.", "Y₂SiO₅'s bare levels, and so the dipole, are those of its partly filled plane, and may be far from a real surface's. So may the line-up, where the crystals hardly bond.", "The joined cell has rearranged, moving an atom of Sr in Sr₂Si by 1.4 Å and an atom of O in Y₂SiO₅ by 1.3 Å, and another search could end elsewhere."]}, "run_times": ["structure search with the learned potential PET-MAD and D3 (182 atoms): 595 s on 16 vCPUs (AMD EPYC).", "r²SCAN+rVV10 potentials and edges of a bulk crystal in our DFT code, 2 runs (12 to 32 atoms): 6 to 22 s each on 16 vCPUs (AMD EPYC, Intel Xeon).", "HSE06 band edges of a bulk crystal in our DFT code (12 atoms): 10 s on 16 vCPUs (AMD EPYC).", "HSE06 band edges of a bulk crystal in our DFT code (32 atoms): 7 s on 60 vCPUs (AMD EPYC).", "r²SCAN+rVV10 relaxation of a slab in our DFT code, 2 runs (128 to 182 atoms): 265 to 509 s each on 16 vCPUs (AMD EPYC, Intel Xeon).", "r²SCAN+rVV10 single point of a slab in our DFT code, 2 runs (128 to 182 atoms): 81 to 189 s each on 16 vCPUs (AMD EPYC, Intel Xeon).", "r²SCAN+rVV10 relaxation of a slab in our DFT code (54 atoms): 92 s on 16 vCPUs (AMD EPYC).", "r²SCAN+rVV10 single point of a slab in our DFT code (54 atoms): 67 s on 16 vCPUs (AMD EPYC)."]}